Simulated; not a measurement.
{"property": "how strain changes a point defect's energies", "host": "wurtzite GaN", "formula": "GaN", "defect": "Cd on a site of Ga paired with an interstitial Be", "symbol": "Cd_Ga–Be_i", "method": "Plane-wave PAW DFT, in a supercell of 156 sites with one k-point away from Γ, Gaussian smearing of 0.01 eV and no symmetry, at 0 K and without vibrations, dispersion or spin–orbit coupling. Each charge starts from its own lowest site, structure and spin, which a search of many sites, rebonded shapes and random moves had found in r²SCAN and HSE06, without strain and with an older build. HSE06 relaxed the atoms to 0.005 eV/Å without strain, and to 0.01 at each strain of the series. DD-r²SCAN and r²SCAN each moved the atoms again, without strain. Each method has its own lattice and elastic constants, and its cutoff's middle is 510 eV in HSE06, 570 eV in DD-r²SCAN and 570 eV in r²SCAN. DD-r²SCAN is a dielectric-dependent global hybrid on r²SCAN, whose 18.4% of exact exchange is the inverse of r²SCAN's optical permittivity. G₀W₀ gives only the slope of the host's gap, on r²SCAN's orbitals and lattice and among 6×6×2 k-points, and warned that its gap or screening isn't converged. Each relaxed cell was searched for lower electronic states. A strained one starts from the unstrained structure and magnetic order, so another form may come lower under strain. Dipoles come from the stress less the perfect supercell's, averaged over the defect's own symmetry. Charged formation energies have Kumagai and Oba's correction, with r²SCAN's static permittivity and its slope in the strain. Their dipoles take the band edge's own slope, in place of the program's estimated offset.", "known_error": "Against measurements, and as a share of their mean size, HSE06 missed the volumes of 12 dopants in Si, Ge, GaAs and diamond by 20% on average, the pressure shifts of 16 levels in Si, Ge, GaAs and InP by 19%, and the traceless dipoles of 6 defects in Si and diamond by 26%, with every clear sign right. Most of those levels' shifts are largely the band's own. No other host was checked, and so no oxide or nitride.", "definitions": "Strain and stress are positive in tension. The conventional cell's a lies along x and its b in the plane of x and y, and tensors are listed as xx, yy, zz, yz, xz and xy. The elastic dipole is minus the formation energy's slope in the strain, with the atoms' chemical potentials fixed. The relaxation volume is that energy's slope in the pressure, where 1 Å³ is 6.24 meV/GPa. It's the crystal's change of volume at a fixed number of sites. An atom's listed neighbours are only its nearest, and may leave out bonds that are over about a tenth longer. A charged defect's values depend on where its electrons go, and have the Fermi level tied to the valence band's top unless they name the conduction band. Where a strain splits either edge, dipoles and slopes take its mean, while the series takes the highest valence state and the lowest conduction one. Under biaxial strain the crystal is a film on the named plane with a free face, and under uniaxial stress a bar along the named direction with free sides, both by linear elasticity. Slopes are for the printed orientation under each equivalent plane or direction. The series takes at each sign the one that lowers the energy most, as if the defect could turn. The values hold only for the printed form and its copies under the host's symmetry. Any form on an unlike site or along an unlike bond (basal instead of along c, or the reverse) wasn't strained, though it can lie close in energy and have slopes of the other sign.", "notes": [], "host_crystal": {"space_group": "P6_3mc", "a_b_c_Å": {"HSE06": [3.185, 3.185, 5.178], "DD-r²SCAN": [3.171, 3.171, 5.157], "r²SCAN": [3.184, 3.184, 5.184]}, "volume_per_atom_Å3": {"HSE06": 11.37, "DD-r²SCAN": 11.23, "r²SCAN": 11.38}, "bulk_modulus_GPa": {"HSE06": 199, "DD-r²SCAN": 209, "r²SCAN": 196}, "elastic_constants_in_HSE06_GPa": {"C11": 368, "C12": 134, "C13": 96, "C33": 402, "C44": 101, "C66": 117}, "band_gap_eV": {"HSE06": 3.22, "DD-r²SCAN": 3.81, "r²SCAN": 2.37}, "gap_under_pressure_meV_per_GPa": {"HSE06": 38.6, "DD-r²SCAN": 37.6, "r²SCAN": 35.7, "G₀W₀": 46.2}, "dipole_to_add_per_unit_charge_for_the_conduction_band_in_HSE06_eV": [5.9, 5.9, 11.2, 0.0, 0.0, 0.0]}, "states": [{"charge": 1, "net_spin_μB": 0, "structure_in_HSE06": {"point_group_within_0.1_Å": "m", "in_words": "One Be lies between the sites, with 3 N at 1.60 to 1.67 Å and 3 Ga at 2.22 to 2.29 Å. One Cd has 4 N at 2.16 to 2.31 Å, and lies on a site of Ga, which in the perfect crystal has 4 neighbours at a mean 1.95 Å. The host's other largest moves are N by 0.38 Å.", "nearest_atoms_Å": ["Cd -1.64 0.95 0.45", "Be 1.64 -0.95 -0.45", "N 0.26 -0.15 -0.28", "N 1.58 -2.60 -0.19", "N 3.04 -0.07 -0.19", "N -3.41 -0.07 -0.24", "N -1.64 2.99 -0.25", "N -1.64 0.94 2.61", "Ga 3.33 -1.92 0.60", "Ga 1.53 1.10 0.56", "Ga -0.19 -1.88 0.56"]}, "Bader_charges_and_volumes_in_HSE06": "Be +1.69 e and 1.5 Å³; Cd +1.03 e and 15.2 Å³; the perfect host's Ga +1.69 e and 9.1 Å³; the perfect host's N -1.69 e and 13.7 Å³", "elastic_dipole_eV": {"HSE06": [17.8, 16.2, 19.0, 0.1, -0.2, -1.4], "DD-r²SCAN": [18.8, 17.0, 19.7, 0.1, -0.2, -1.5], "r²SCAN": [18.3, 16.7, 19.2, 0.1, -0.2, -1.4]}, "relaxation_volume_Å3": {"HSE06": 14.2, "DD-r²SCAN": 14.2, "r²SCAN": 14.7}, "relaxation_volume_with_the_Fermi_level_at_the_conduction_band_Å3": {"HSE06": 20.4, "DD-r²SCAN": 20.2, "r²SCAN": 20.5}, "slopes_of_the_formation_energy": {"meV_per_%_of_biaxial_strain": {"(0 0 1)": {"HSE06": -249, "DD-r²SCAN": -263, "r²SCAN": -260}}, "meV_per_%_of_strain_under_uniaxial_stress": {"[1 0 0], [0 1 0]": {"HSE06": -95, "DD-r²SCAN": -100, "r²SCAN": -99}, "[1 1 0]": {"HSE06": -63, "DD-r²SCAN": -65, "r²SCAN": -66}}}}], "agreement_of_the_methods": "Each of the defect's volumes and slopes has 3 methods. Of the 5 that aren't close to zero, they agree on every sign, and their range is a median 4% of the largest size.", "series_in_HSE06": {"hydrostatic_pressure": {"volume_change_%": [-1.5, 0.0, 1.5], "pressure_GPa": [3.09, 0.0, -2.88], "band_gap_eV": [3.341, 3.225, 3.11], "charge_+1": {"change_in_formation_energy_meV": [268, 0, -262], "the_same_at_the_conduction_band_meV": [385, 0, -376], "mean_distance_from_Be_to_its_3_nearest_N_Å": [1.644, 1.648, 1.653], "mean_distance_from_Cd_to_its_4_nearest_N_Å": [2.185, 2.197, 2.21]}}, "biaxial_strain_on_(0 0 1)": {"strain_%": [-2.0, -1.0, 0.0, 1.0, 2.0], "stress_GPa": [-9.77, -4.71, 0.0, 4.37, 8.4], "volume_change_per_unit_strain": 1.52, "band_gap_eV": [3.321, 3.282, 3.225, 3.094, 2.944], "rise_of_the_valence_top_beyond_its_mean_slope_meV": [15, 4, 0, 62, 137], "charge_+1": {"change_in_formation_energy_meV": [507, 251, 0, -188, -365], "the_same_at_the_conduction_band_meV": [603, 308, 0, -319, -646], "mean_distance_from_Be_to_its_3_nearest_N_Å": [1.631, 1.64, 1.648, 1.657, 1.665], "mean_distance_from_Cd_to_its_4_nearest_N_Å": [2.17, 2.183, 2.197, 2.212, 2.228]}}, "uniaxial_stress_along_[1 0 0]_unless_another_is_named": {"strain_%": [-1.0, 0.0, 1.0], "stress_GPa": [-3.15, 0.0, 3.02], "volume_change_per_unit_strain": 0.52, "band_gap_eV": [3.206, 3.225, 3.166], "rise_of_the_valence_top_beyond_its_mean_slope_meV": [39, 0, 36], "charge_+1": {"direction": ["[1 1 0]", null, "[1 0 0]"], "change_in_formation_energy_meV": [101, 0, -60], "the_same_at_the_conduction_band_meV": [82, 0, -119], "mean_distance_from_Be_to_its_3_nearest_N_Å": [1.644, 1.648, 1.65], "mean_distance_from_Cd_to_its_4_nearest_N_Å": [2.194, 2.197, 2.203]}}}, "run_times": ["HSE06 relaxation and search for lower states of the perfect supercell, in the DFT code (156 atoms): 30 s on one H200.", "HSE06 relaxation and search for lower states, in the DFT code (157 atoms): 31 s on one H100.", "HSE06 relaxations and searches for lower states under strain of the perfect supercell, in the DFT code, 3 runs (156 atoms): 46 to 88 s each on one H200.", "HSE06 relaxations and searches for lower states under strain of the perfect supercell, in the DFT code (156 atoms): 52 s on one H100.", "HSE06 relaxations and searches for lower states under strain, in the DFT code (157 atoms): 191 s on one H100.", "DD-r²SCAN relaxation and search for lower states of the perfect supercell, in the DFT code (156 atoms): 40 s on one H200.", "DD-r²SCAN relaxation and search for lower states, in the DFT code (157 atoms): 45 s on one H100.", "r²SCAN relaxation and search for lower states of the perfect supercell, in the DFT code (156 atoms): 181 s on 8 vCPUs (AMD EPYC).", "r²SCAN relaxation and search for lower states, in the DFT code (157 atoms): 231 s on 8 vCPUs (AMD EPYC 9755)."]}